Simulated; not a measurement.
{"material": "P4mm BaTiO₃(110) on P2₁/c Pb₂O₃(100)", "family": "junctions of semiconductors and insulators", "design": {"substrate": "Pb2O3", "film": "BaTiO3", "fit": 1}, "method": "One abrupt interface between two stoichiometric slabs in vacuum, at 0 K, with the film strained to the substrate. Each crystal was relaxed beforehand in r²SCAN+rVV10 in VASP. The learned potential PET-MAD ranked its faces and endings, and with D3 chose the arrangement, and but for a ferromagnet set the film's thinning and inner displacements and each slab's far face, which DFT holds as they are. r²SCAN+rVV10 in our DFT code (PAW, 480 eV, dipole correction) relaxed up to 6 Å on each side of the interface, and the same atoms of each slab alone, for up to three pairs of endings. The values are those of the pair with the highest work of separation less what its two cuts cost in the potential. Band edges are those of the unstrained bulk crystals in HSE06, plus any spin–orbit shift from r²SCAN in VASP, lined up by the atoms' potentials in each slab's middle, and followed to the interface along any field there.", "check_against_measurements": {"summary": "The valence offsets were compared with published measurements on 103 pairs, whatever face was measured, and the conduction offsets on 40, many of them derived from measured gaps. They were 0.91 and 0.93 eV off (root mean square). Half of the valence offsets were within 0.38 eV, but 19 missed by over 1 eV, and the worst by 3.9 eV. Sorted afterwards, those with a face that is said to be made neutral by a partly filled plane, or with a warning of a field, did no better than predicting no change, and those with a gap of over 6 eV were about 1.2 eV off. The work and the dipole are unchecked. About a fifth of the library was added after this comparison: most of its magnets, ordered alloys and semimetals, every crystal of over 24 atoms, and those with Pr, Nd or a noble gas.", "properties": {"valence offset": {"bar": "missed, with a mean error in a change of 0.92 eV, against a bar of 0.35 and 1.76 for predicting no change", "least_change_taken_as_resolved": "0.95 eV"}, "conduction offset": {"bar": "missed, with a mean error in a change of 0.70 eV, against a bar of 0.35 and 1.42 for predicting no change", "least_change_taken_as_resolved": "0.95 eV"}}}, "known_limit": "An outer plane is only partly filled on BaTiO₃(110) (which keeps O of a plane of O₂). Such a face's bare levels may be far from a real surface's, and so may the line-up where the crystals hardly bond. The comparison with measurements didn't count these among its partly filled polar planes.", "warnings": ["Nothing tests whether the two crystals would react, or whether this interface could be grown. Other faces, endings or oxygen contents can give very different values."], "substrate": {"formula": "Pb2O3", "space_group": "P2_1/c", "lattice_lengths_A": [7.562, 5.659, 7.824], "face": "(100)", "cells_in_the_ending": 1, "outer_planes_before_relaxing": "Pb₂O₂, O₂ at 1.4 Å, Pb₂O₂ at 2.2 Å", "hse06_gap_eV": 1.99, "spin_orbit_coupling_included": true, "bare_ionisation_energy_eV": 6.08, "bare_electron_affinity_eV": 4.1}, "film": {"formula": "BaTiO3", "space_group": "P4mm", "lattice_lengths_A": [3.976, 3.976, 4.038], "face": "(110)", "cells_in_the_ending": 1, "outer_planes_before_relaxing": "O, BaTiO at 1.4 Å, O₂ at 2.8 Å", "hse06_gap_eV": 3.28, "spin_orbit_coupling_included": true, "bare_ionisation_energy_eV": 6.91, "bare_electron_affinity_eV": 3.63}, "fit": "2 cells of BaTiO₃(110) on 1 of Pb₂O₃(100), with [1-10] along [010], in 44.3 Å² and 150 atoms; the film is strained by +0.6% and −3.1% in the plane and +2.0% along its normal", "values": {"valence_offset_eV": -1.16, "conduction_offset_eV": 0.14, "work_of_separation_J_per_m2": 0.85, "shortest_distance_across_A": 2.56, "interface_dipole_eV": -0.33, "alignment": "between types I and II, as the two conduction edges are nearly level"}, "standard_errors": {}, "definitions": {"valence_offset_eV": "The film's valence edge less the substrate's.", "conduction_offset_eV": "The film's conduction edge less the substrate's.", "work_of_separation_J_per_m2": "The energy to part the interface into two relaxed slabs, with the film still strained.", "shortest_distance_across_A": "The shortest distance between an atom of the substrate and one of the film.", "interface_dipole_eV": "How far joining raises the film's levels against the substrate's, from where a common vacuum level puts them."}, "search": ["the learned potential PET-MAD, with D3's dispersion, relaxed 32 placings, and has a work of separation of 0.93 J/m² for this one", "Pb₂O₃ ends, before relaxing and in one cell of its face, in Pb₂O₂, O₂ at 1.4 Å, Pb₂O₂ at 2.2 Å", "BaTiO₃ ends, before relaxing and in one cell of its face, in O, BaTiO at 1.4 Å, O₂ at 2.8 Å"], "other_endings": [], "bonding": "shortest distance across 2.56 Å (O–Pb, the film's atom first); contacts within 1.17 times their covalent radii and 0.7 Å of both atoms' shortest: Ba–O 4.5 per nm² at 2.68–2.70 Å", "structure": {"cell_A": [[5.659, 0.0, 0.0], [0.0, 7.824, 0.0], [0.0, 0.0, 60.48]], "symbols": "Pb Pb O O O O Pb Pb O O O O Pb Pb O O O O Pb Pb Pb Pb O O O O Pb Pb O O O O Pb Pb O O O O Pb Pb Pb Pb O O O O Pb Pb O O O O Pb Pb O O O O Pb Pb Pb Pb O O O O Pb Pb O O O O Pb Pb O O O O Pb Pb O Ba Ti O O O Ba Ti O O O Ba Ti O O O Ba Ti O O O Ba Ti O O O Ba Ti O O O Ba Ti O O O Ba Ti O O O Ba Ti O O O Ba Ti O O O Ba Ti O O O Ba Ti O O O Ba Ti O O O Ba Ti O O", "substrate_atoms": 80, "positions_from_the_learned_potential_A": [[4.27, 6.91, 6.54], [4.22, 3.0, 6.54], [2.29, 7.8, 6.65], [0.54, 3.89, 6.66], [5.07, 1.15, 7.76], [3.42, 5.06, 7.76], [1.41, 4.34, 8.44], [1.42, 0.43, 8.44], [2.55, 2.39, 8.6], [0.28, 6.3, 8.61], [3.2, 7.55, 9.68], [5.29, 3.63, 9.68], [4.22, 5.57, 9.78], [4.27, 1.66, 9.78], [0.56, 0.9, 10.39], [2.26, 4.81, 10.39], [3.55, 2.05, 11.72], [4.94, 5.96, 11.72], [1.36, 2.69, 11.85], [1.47, 6.61, 11.85], [4.3, 4.28, 13.39], [4.19, 0.37, 13.39], [2.11, 4.93, 13.52], [0.72, 1.01, 13.52], [5.14, 6.1, 14.77], [3.35, 2.19, 14.77], [1.44, 1.35, 15.48], [1.39, 5.27, 15.48], [2.45, 7.21, 15.64], [0.38, 3.3, 15.64], [3.21, 4.62, 16.57], [5.28, 0.71, 16.57], [4.22, 2.66, 16.72], [4.27, 6.57, 16.72], [0.52, 5.74, 17.43], [2.31, 1.83, 17.43], [3.55, 6.91, 18.68], [4.94, 3.0, 18.68], [1.36, 7.56, 18.81], [1.47, 3.65, 18.81], [4.3, 1.32, 20.35], [4.19, 5.23, 20.35], [2.11, 1.97, 20.48], [0.72, 5.88, 20.48], [5.14, 3.14, 21.73], [3.35, 7.05, 21.73], [1.44, 6.22, 22.44], [1.39, 2.31, 22.44], [2.45, 4.26, 22.59], [0.38, 0.34, 22.59], [3.21, 1.66, 23.52], [5.28, 5.58, 23.52], [4.22, 7.52, 23.68], [4.27, 3.61, 23.68], [0.52, 2.78, 24.39], [2.31, 6.69, 24.39], [3.55, 3.95, 25.64], [4.94, 0.04, 25.64], [1.36, 4.6, 25.77], [1.47, 0.69, 25.77], [4.3, 6.18, 27.31], [4.19, 2.27, 27.31], [2.11, 6.83, 27.44], [0.72, 2.92, 27.44], [5.12, 0.17, 28.73], [3.36, 4.07, 28.74], [1.43, 3.27, 29.39], [1.39, 7.19, 29.37], [2.43, 1.31, 29.67], [0.39, 5.2, 29.64], [3.17, 6.52, 30.48], [5.3, 2.59, 30.54], [4.2, 4.53, 30.71], [4.27, 0.6, 30.75], [0.55, 7.61, 31.33], [2.28, 3.68, 31.37], [3.62, 1.02, 32.72], [4.82, 5.14, 32.6], [1.48, 1.78, 32.54], [1.34, 5.76, 32.57], [0.4, 3.55, 53.94], [4.66, 5.51, 52.88], [1.61, 3.55, 52.69], [2.01, 1.6, 52.79], [3.38, 3.56, 51.36], [0.49, 3.56, 51.27], [1.83, 5.51, 49.86], [4.55, 3.54, 49.93], [4.73, 1.6, 49.91], [0.5, 3.56, 48.43], [3.32, 3.56, 48.51], [4.64, 5.5, 47.04], [1.72, 3.54, 47.04], [1.92, 1.61, 47.04], [3.33, 3.56, 45.56], [0.49, 3.56, 45.64], [1.81, 5.5, 44.17], [4.55, 3.54, 44.17], [4.75, 1.61, 44.17], [0.5, 3.56, 42.7], [3.32, 3.56, 42.77], [4.64, 5.5, 41.3], [1.72, 3.54, 41.3], [1.92, 1.61, 41.3], [3.3, 3.56, 39.8], [0.49, 3.56, 39.93], [1.82, 5.51, 38.51], [4.55, 3.51, 38.39], [4.72, 1.61, 38.46], [0.48, 3.56, 37.11], [3.41, 3.54, 36.92], [4.64, 5.48, 35.2], [1.68, 3.56, 35.79], [2.0, 1.58, 35.63], [0.67, 3.55, 34.36], [0.4, 7.47, 53.94], [4.66, 1.6, 52.88], [1.61, 7.46, 52.69], [2.01, 5.51, 52.79], [3.38, 7.47, 51.36], [0.49, 7.47, 51.27], [1.83, 1.6, 49.86], [4.55, 7.46, 49.93], [4.73, 5.52, 49.91], [0.5, 7.47, 48.43], [3.32, 7.47, 48.51], [4.64, 1.59, 47.04], [1.72, 7.45, 47.04], [1.92, 5.52, 47.04], [3.33, 7.47, 45.56], [0.49, 7.47, 45.64], [1.81, 1.59, 44.17], [4.55, 7.45, 44.17], [4.75, 5.52, 44.17], [0.5, 7.47, 42.7], [3.32, 7.47, 42.77], [4.64, 1.59, 41.3], [1.72, 7.45, 41.3], [1.92, 5.52, 41.3], [3.3, 7.47, 39.8], [0.49, 7.47, 39.93], [1.82, 1.59, 38.51], [4.54, 7.44, 38.38], [4.71, 5.52, 38.44], [0.49, 7.47, 37.1], [3.41, 7.48, 36.93], [4.63, 1.57, 35.1], [1.67, 7.48, 35.77], [2.02, 5.52, 35.66], [0.58, 7.44, 34.36]], "relaxed_positions_A": [[4.27, 6.91, 6.54], [4.22, 3.0, 6.54], [2.29, 7.8, 6.65], [0.54, 3.89, 6.66], [5.07, 1.15, 7.76], [3.42, 5.06, 7.76], [1.41, 4.34, 8.44], [1.42, 0.43, 8.44], [2.55, 2.39, 8.6], [0.28, 6.3, 8.61], [3.2, 7.55, 9.68], [5.29, 3.63, 9.68], [4.22, 5.57, 9.78], [4.27, 1.66, 9.78], [0.56, 0.9, 10.39], [2.26, 4.81, 10.39], [3.55, 2.05, 11.72], [4.94, 5.96, 11.72], [1.36, 2.69, 11.85], [1.47, 6.61, 11.85], [4.3, 4.28, 13.39], [4.19, 0.37, 13.39], [2.11, 4.93, 13.52], [0.72, 1.01, 13.52], [5.14, 6.1, 14.77], [3.35, 2.19, 14.77], [1.44, 1.35, 15.48], [1.39, 5.27, 15.48], [2.45, 7.21, 15.64], [0.38, 3.3, 15.64], [3.21, 4.62, 16.57], [5.28, 0.71, 16.57], [4.22, 2.66, 16.72], [4.27, 6.57, 16.72], [0.52, 5.74, 17.43], [2.31, 1.83, 17.43], [3.55, 6.91, 18.68], [4.94, 3.0, 18.68], [1.36, 7.56, 18.81], [1.47, 3.65, 18.81], [4.3, 1.32, 20.35], [4.19, 5.23, 20.35], [2.11, 1.97, 20.48], [0.72, 5.88, 20.48], [5.14, 3.14, 21.73], [3.35, 7.05, 21.73], [1.44, 6.22, 22.44], [1.39, 2.31, 22.44], [2.45, 4.26, 22.59], [0.38, 0.34, 22.59], [3.21, 1.66, 23.52], [5.28, 5.58, 23.52], [4.22, 7.52, 23.68], [4.27, 3.61, 23.68], [0.52, 2.78, 24.39], [2.31, 6.69, 24.39], [3.55, 3.95, 25.64], [4.94, 0.04, 25.64], [1.36, 4.6, 25.77], [1.47, 0.69, 25.77], [4.3, 6.18, 27.31], [4.19, 2.27, 27.31], [2.11, 6.83, 27.44], [0.72, 2.92, 27.44], [5.11, 0.17, 28.71], [3.36, 4.07, 28.71], [1.43, 3.27, 29.39], [1.38, 7.19, 29.36], [2.43, 1.3, 29.63], [0.39, 5.2, 29.6], [3.18, 6.53, 30.45], [5.29, 2.6, 30.52], [4.2, 4.54, 30.69], [4.27, 0.61, 30.73], [0.56, 7.61, 31.32], [2.28, 3.67, 31.35], [3.61, 1.04, 32.69], [4.81, 5.14, 32.58], [1.47, 1.77, 32.53], [1.33, 5.75, 32.56], [0.4, 3.56, 53.91], [4.65, 5.51, 52.86], [1.61, 3.55, 52.66], [2.01, 1.6, 52.76], [3.38, 3.56, 51.34], [0.48, 3.56, 51.24], [1.82, 5.51, 49.84], [4.55, 3.55, 49.9], [4.73, 1.61, 49.89], [0.49, 3.56, 48.41], [3.32, 3.56, 48.48], [4.64, 5.51, 47.01], [1.72, 3.54, 47.01], [1.92, 1.61, 47.01], [3.32, 3.56, 45.54], [0.49, 3.56, 45.62], [1.81, 5.51, 44.14], [4.55, 3.54, 44.15], [4.75, 1.61, 44.14], [0.49, 3.56, 42.67], [3.32, 3.56, 42.75], [4.64, 5.51, 41.28], [1.72, 3.54, 41.28], [1.92, 1.61, 41.28], [3.3, 3.56, 39.77], [0.48, 3.56, 39.9], [1.83, 5.51, 38.48], [4.56, 3.52, 38.38], [4.73, 1.62, 38.43], [0.49, 3.57, 37.07], [3.42, 3.54, 36.89], [4.66, 5.49, 35.23], [1.7, 3.56, 35.76], [2.01, 1.59, 35.59], [0.68, 3.57, 34.33], [0.4, 7.47, 53.91], [4.65, 1.6, 52.86], [1.61, 7.47, 52.66], [2.01, 5.52, 52.76], [3.38, 7.47, 51.34], [0.48, 7.47, 51.24], [1.82, 1.6, 49.84], [4.55, 7.46, 49.9], [4.73, 5.52, 49.89], [0.49, 7.47, 48.41], [3.32, 7.48, 48.48], [4.64, 1.59, 47.01], [1.72, 7.45, 47.01], [1.92, 5.52, 47.01], [3.32, 7.47, 45.54], [0.49, 7.48, 45.62], [1.81, 1.59, 44.14], [4.55, 7.45, 44.15], [4.75, 5.52, 44.14], [0.49, 7.47, 42.67], [3.32, 7.48, 42.75], [4.64, 1.59, 41.28], [1.72, 7.45, 41.28], [1.92, 5.52, 41.28], [3.3, 7.47, 39.77], [0.49, 7.47, 39.9], [1.83, 1.59, 38.48], [4.56, 7.44, 38.37], [4.72, 5.53, 38.41], [0.5, 7.48, 37.07], [3.42, 7.49, 36.9], [4.65, 1.58, 35.12], [1.69, 7.48, 35.74], [2.03, 5.53, 35.63], [0.59, 7.44, 34.33]], "largest_force_eV_per_A": 0.07}, "notes_on_the_results": {"warnings": ["In the slab of BaTiO₃, the elements' potentials have shifted from the bulk's by amounts that differ by 0.33 eV, and their mean places its edges."]}, "run_times": ["structure search with the learned potential PET-MAD and D3 (150 atoms): 442 s on 16 vCPUs (AMD EPYC).", "r²SCAN+rVV10 potentials and edges of a bulk crystal in our DFT code, 2 runs (5 to 20 atoms): 7 to 25 s each on 16 vCPUs (Intel Xeon).", "HSE06 band edges of a bulk crystal in our DFT code (20 atoms): 13 s on 60 vCPUs (AMD EPYC).", "HSE06 band edges of a bulk crystal in our DFT code (5 atoms): 14 s on 16 vCPUs (Intel Xeon).", "r²SCAN+rVV10 relaxation of a slab in our DFT code, 3 runs (70 to 150 atoms): 46 to 389 s each on 16 vCPUs (AMD EPYC).", "r²SCAN+rVV10 single point of a slab in our DFT code, 3 runs (70 to 150 atoms): 40 to 214 s each on 16 vCPUs (AMD EPYC)."]}